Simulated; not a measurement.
{"title": "Cl dissolved in Ti₅Si₃, between its sites and at its vacancies", "series": ["Cl in silicides, at vacancies", "Cl in silicides, between the sites", "Light impurities in Ti₅Si₃, at Si vacancies", "Light impurities in Ti₅Si₃, at Ti vacancies", "Light impurities in Ti₅Si₃, between the sites"], "method": "Plane-wave PAW DFT in VASP 6.6.1, in a neutral periodic cell of the ideal crystal, of fixed size, with no spin–orbit coupling. The supercells have no spin, though PBEsol tested the guest's main structures for a moment. The learned potentials PET-OMat-S 1.0 and PET-MAD-S 1.6 proposed structures and shaped the optimiser's steps, and give none of the values. r²SCAN relaxed them with quicker settings: a coarse 2×2×2 k-mesh, a smearing of 0.2 eV, a cutoff of 400 eV, and softer PAW datasets, some with fewer semicore shells. Those also gave the guest's force constants, by central differences with the host held still. Its final energies are single points at 500 eV, with the recommended or harder datasets, on a 5×5×4 mesh in the coarse mesh's density (Harris's energy), extrapolated from a smearing of 0.1 eV to none. For those each structure was given any symmetry that it had within 0.1 Å, and stretched to those datasets' lattice, which was relaxed at 800 eV. r²SCAN+rVV10, PBEsol and RPBE gave single points at those structures on the coarse mesh, stretched to each one's own lattice (for r²SCAN+rVV10 only to first order, by the pressure), and take r²SCAN's correction for the mesh and its force constants. Each relaxed its own gases and elements.", "search": "Each potential relaxed the guest from starts all over the crystal and within 2.8 Å of each vacancy, and shook the lowest forms. Forms with a neighbour of another element in the vacancy, and the guest at that neighbour's site, were also sought. r²SCAN screened the unlike low ones by single points, and relaxed the likeliest. A lower form can be missed, and the guest meets no other defect or guest. Twenty random cases were searched again, harder and from another seed but with the same potentials. They gave no lower interstitial, and one trap that was 0.04 eV lower. ", "definitions": "A solution energy is that of putting one guest atom in the crystal, in the lowest form found, and is positive where that costs energy. It's static unless it has the zero-point energies, of the guest and the gas alone. At a vacancy the guest may take the empty site or lie beside it, and the removed atom joins its own pure element (diamond-cubic Si; hexagonal close-packed Ti), so those energies are lower in a crystal that is poor in that element, and the sites are not for one equilibrium. A binding energy is that gained when an interstitial guest meets a vacancy that is already there. A solubility is the guests per host atom in equilibrium with 1 bar of each named gas, for an ideal gas and guests that don't meet. Above about −2 it only says how far the guest's activity must fall for the solution to be dilute, and any compound that the guest forms with the host would cap it. Values at a temperature count the guest's own harmonic vibrations and its equivalent places, but not the host's vibrations, expansion, melting or changes of phase, which can be worth a decade or two. A relaxation volume is the defect's swelling of the crystal at a fixed shape: the rise in the cell's pressure times its volume, over the bulk modulus for an even scaling of the perfect crystal. A free crystal's can differ much where the crystal is anisotropic or its atoms shift under pressure, and a small one even in sign. The strain energy is roughly what the even swelling would release, and hasn't been taken off.", "known_errors": "We found no sound measurement for this sort of guest and host, so these values are unchecked. In tests, a still finer mesh moved solution and binding energies by up to 0.07 eV (6%) in eight cases, harder datasets at 600 eV by up to 0.04 eV (1%) in six, and a self-consistent density moved five solution energies by up to 0.03 eV (1%). Seventeen metals' vacancies were within 3% of a second program's. The fine mesh's own correction can be 0.6 eV (20 to 60%), so the other methods, which borrow it, aren't wholly independent. The cell's size wasn't tested. Relaxation volumes come from the coarse mesh, and were up to 12% off for five interstitials, and probably about 20% for copper's vacancy, though one doubtful test gave 50%.", "host": {"name": "Ti₅Si₃", "structure": "Mn₅Si₃ type", "space_group": "P6_3/mcm (193)", "r²SCAN lattice constants, Å": [7.452, 7.452, 5.116], "r²SCAN bulk modulus, under a uniform stretch with no relaxation, GPa": 154, "supercell": "144 sites, about 13 Å or more from their images", "formation energy, eV per atom": {"r²SCAN": -0.81, "r²SCAN+rVV10": -0.82, "PBEsol": -0.83, "RPBE": -0.75}, "r²SCAN mean Bader charges, e": {"Ti": 1.12, "Si": -1.87}}, "forms": {"as an interstitial": {"solution energy, eV": {"from Cl₂ gas": {"static": {"r²SCAN": -1.75, "r²SCAN+rVV10": -1.98, "PBEsol": -1.99, "RPBE": -1.04}, "with zero-point energies": {"r²SCAN": -1.71, "r²SCAN+rVV10": -1.94, "PBEsol": -1.95, "RPBE": -1.0}}, "from HCl, leaving H₂": {"static": {"r²SCAN": -0.78, "r²SCAN+rVV10": -1.01, "PBEsol": -1.05, "RPBE": -0.14}, "with zero-point energies": {"r²SCAN": -0.77, "r²SCAN+rVV10": -1.0, "PBEsol": -1.04, "RPBE": -0.13}}}, "agreement": "r²SCAN, r²SCAN+rVV10, PBEsol and RPBE put the static solution energy from Cl₂ gas from -1.99 to -1.04 eV, a spread of 54% of r²SCAN's value.", "log₁₀ of the solubility in this form": {"under Cl₂": {"100 °C": {"r²SCAN": 17.5, "r²SCAN+rVV10": 20.5, "PBEsol": 20.7, "RPBE": 7.9}, "400 °C": {"r²SCAN": 7.2, "r²SCAN+rVV10": 8.9, "PBEsol": 8.9, "RPBE": 1.9}, "800 °C": {"r²SCAN": 2.4, "r²SCAN+rVV10": 3.5, "PBEsol": 3.6, "RPBE": -0.9}}, "under HCl and H₂": {"100 °C": {"r²SCAN": 4.2, "r²SCAN+rVV10": 7.3, "PBEsol": 7.9, "RPBE": -4.5}, "400 °C": {"r²SCAN": -0.4, "r²SCAN+rVV10": 1.3, "PBEsol": 1.7, "RPBE": -5.2}, "800 °C": {"r²SCAN": -2.4, "r²SCAN+rVV10": -1.3, "PBEsol": -1.1, "RPBE": -5.5}}}, "r²SCAN's lowest form": {"form": "The guest lies 2.26 Å from the nearest site, which is one of Ti.", "guest's nearest atoms' distances, Å": {"Ti": [2.39, 2.39, 2.39, 2.39, 2.39, 2.39]}, "guest's Bader charge, e": -1.09, "guest's Bader volume, Å³": 16.7, "quanta of the guest's vibrations, meV": [36, 38, 38], "relaxation volume, Å³": 9.9, "strain energy of the fixed cell, eV": 0.02, "atoms around the guest (x y z from it, Å)": "Ti 0.98 1.70 -1.36; Ti -1.96 0.00 -1.36; Ti 0.98 -1.70 -1.36; Ti -0.98 1.70 1.36; Ti 1.96 0.00 1.36; Ti -0.98 -1.70 1.36; Si -1.49 2.57 -1.33; Si 2.97 0.00 -1.33; Si -1.49 -2.57 -1.33; Si 1.49 2.57 1.33; Si -2.97 0.00 1.33; Si 1.49 -2.57 1.33"}}, "at the Si vacancy": {"lone vacancy's formation energy, eV": {"r²SCAN": 4.09, "r²SCAN+rVV10": 4.19, "PBEsol": 4.18, "RPBE": 3.74}, "solution energy, with the making of the vacancy, eV": {"from Cl₂ gas": {"static": {"r²SCAN": 1.38, "r²SCAN+rVV10": 1.22, "PBEsol": 1.28, "RPBE": 1.9}, "with zero-point energies": {"r²SCAN": 1.4, "r²SCAN+rVV10": 1.24, "PBEsol": 1.3, "RPBE": 1.92}}, "from HCl, leaving H₂": {"static": {"r²SCAN": 2.35, "r²SCAN+rVV10": 2.19, "PBEsol": 2.22, "RPBE": 2.81}, "with zero-point energies": {"r²SCAN": 2.34, "r²SCAN+rVV10": 2.18, "PBEsol": 2.21, "RPBE": 2.8}}}, "binding energy, eV": {"static": {"r²SCAN": 0.95, "r²SCAN+rVV10": 0.99, "PBEsol": 0.91, "RPBE": 0.8}, "with zero-point energies": {"r²SCAN": 0.97, "r²SCAN+rVV10": 1.01, "PBEsol": 0.92, "RPBE": 0.81}}, "agreement": "r²SCAN, r²SCAN+rVV10, PBEsol and RPBE put the static binding energy from 0.80 to 0.99 eV, a spread of 20% of r²SCAN's value.", "log₁₀ of the vacancies per host atom that would trap half of the guests": {"100 °C": {"r²SCAN": -14.4, "r²SCAN+rVV10": -14.9, "PBEsol": -13.7, "RPBE": -12.3}, "400 °C": {"r²SCAN": -8.6, "r²SCAN+rVV10": -8.9, "PBEsol": -8.3, "RPBE": -7.4}, "800 °C": {"r²SCAN": -6.0, "r²SCAN+rVV10": -6.1, "PBEsol": -5.7, "RPBE": -5.2}}, "in r²SCAN": {"form": "The guest is on a site of Si, 0.12 Å from its centre.", "guest's nearest atoms' distances, Å": {"Ti": [2.51, 2.51, 2.64, 2.64, 2.64, 2.64, 2.78, 2.78, 2.86], "Si": [3.18, 3.18]}, "guest's Bader charge, e": -1.12, "guest's Bader volume, Å³": 18.4, "quanta of the guest's vibrations, meV": [18, 26, 30], "relaxation volume, Å³": -1.7, "strain energy of the fixed cell, eV": 0.0, "atoms around the guest (x y z from it, Å)": "Ti 2.37 -0.81 0.00; Ti -0.48 -2.46 0.00; Ti 1.37 1.86 1.28; Ti -2.30 -0.26 1.28; Ti 1.37 1.86 -1.28; Ti -2.30 -0.26 -1.28; Ti 0.46 -0.80 -2.63; Ti 0.46 -0.80 2.63; Ti -1.43 2.47 0.00; Si -0.88 1.53 -2.64; Si -0.88 1.53 2.64"}}, "at the Ti vacancy": {"site": "Ti has 2 kinds of site, and its lowest vacancy found is on the Wyckoff site 4d alone, and on the site 6g with the guest, so the binding energy includes that move.", "lone vacancy's formation energy, eV": {"r²SCAN": 2.88, "r²SCAN+rVV10": 2.95, "PBEsol": 2.99, "RPBE": 2.66}, "solution energy, with the making of the vacancy, eV": {"from Cl₂ gas": {"static": {"r²SCAN": 1.1, "r²SCAN+rVV10": 0.99, "PBEsol": 1.04, "RPBE": 1.54}, "with zero-point energies": {"r²SCAN": 1.14, "r²SCAN+rVV10": 1.03, "PBEsol": 1.07, "RPBE": 1.58}}, "from HCl, leaving H₂": {"static": {"r²SCAN": 2.08, "r²SCAN+rVV10": 1.96, "PBEsol": 1.98, "RPBE": 2.45}, "with zero-point energies": {"r²SCAN": 2.08, "r²SCAN+rVV10": 1.96, "PBEsol": 1.98, "RPBE": 2.46}}}, "binding energy, eV": {"static": {"r²SCAN": 0.03, "r²SCAN+rVV10": -0.02, "PBEsol": -0.04, "RPBE": 0.08}, "with zero-point energies": {"r²SCAN": 0.03, "r²SCAN+rVV10": -0.01, "PBEsol": -0.04, "RPBE": 0.08}}, "agreement": "r²SCAN, r²SCAN+rVV10, PBEsol and RPBE put the static binding energy from -0.04 to 0.08 eV, and differ on its sign.", "note": "The guest is hardly bound, or repelled, at the places tried near that vacancy, and one further off may bind it more.", "log₁₀ of the vacancies per host atom that would trap half of the guests": {"100 °C": {"r²SCAN": -1.9, "r²SCAN+rVV10": -1.3, "PBEsol": -1.0, "RPBE": -2.5}, "400 °C": {"r²SCAN": -1.7, "r²SCAN+rVV10": -1.4, "PBEsol": -1.2, "RPBE": -2.1}, "800 °C": {"r²SCAN": -1.7, "r²SCAN+rVV10": -1.4, "PBEsol": -1.3, "RPBE": -1.9}}, "in r²SCAN": {"form": "The guest lies 2.12 Å from the nearest site, which is one of Ti. Site with no atom of its own within 0.7 Å: Ti (2.1 Å from the guest).", "guest's nearest atoms' distances, Å": {"Ti": [2.39, 2.39, 2.4, 2.4, 2.45]}, "guest's Bader charge, e": -0.96, "guest's Bader volume, Å³": 18.4, "quanta of the guest's vibrations, meV": [26, 38, 39], "relaxation volume, Å³": 7.9, "strain energy of the fixed cell, eV": 0.01, "atoms around the guest (x y z from it, Å)": "Ti -2.02 0.10 1.28; Ti 0.92 1.80 1.28; Ti -1.02 -1.59 -1.48; Ti 1.88 0.09 -1.48; Ti -1.01 1.74 -1.40; Si -1.51 -2.48 1.23; Si 2.90 0.06 1.23; Si 1.44 -2.49 -1.54; Si -3.02 0.09 -1.40; Si 1.43 2.66 -1.40; Si -1.55 2.68 1.24"}}}, "run_times": ["a perfect crystal, relaxed in r²SCAN in VASP, 4 runs (2 to 16 atoms): 74 to 978 s each on 32 vCPUs (AMD EPYC, Intel Xeon).", "a perfect crystal, relaxed in PBEsol in VASP, 3 runs (2 to 16 atoms): 35 to 605 s each on 32 vCPUs (AMD EPYC).", "a perfect crystal, relaxed in RPBE in VASP, 3 runs (2 to 16 atoms): 33 to 702 s each on 32 vCPUs (AMD EPYC, Intel Xeon).", "a perfect crystal, relaxed in r²SCAN+rVV10 in VASP, 3 runs (2 to 16 atoms): 77 to 1,237 s each on 32 vCPUs (AMD EPYC).", "a reference gas, relaxed in r²SCAN in VASP, with its vibrations, 3 runs (2 atoms): 197 to 272 s each on 16 vCPUs (AMD EPYC).", "a reference gas, relaxed in PBEsol in VASP, with its vibrations, 3 runs (2 atoms): 118 to 195 s each on 16 vCPUs (AMD EPYC).", "a reference gas, relaxed in RPBE in VASP, with its vibrations, 3 runs (2 atoms): 90 to 118 s each on 16 vCPUs (AMD EPYC).", "a reference gas, relaxed in r²SCAN+rVV10 in VASP, with its vibrations, 3 runs (2 atoms): 550 to 918 s each on 16 vCPUs (AMD EPYC).", "single points in r²SCAN and r²SCAN+rVV10 in VASP, with Bader charges by critic2, and r²SCAN's levels on the fine mesh, 8 runs (143 to 145 atoms): 4,488 to 10,723 s each on 32 vCPUs (AMD EPYC).", "a PBEsol single point in VASP, on the coarse mesh, 8 runs (143 to 145 atoms): 1,165 to 2,241 s each on 16 vCPUs (AMD EPYC, Intel Xeon).", "a RPBE single point in VASP, on the coarse mesh, 8 runs (143 to 145 atoms): 1,519 to 2,696 s each on 16 vCPUs (AMD EPYC, Intel Xeon).", "a search for forms and paths with the learned potential PET-OMat-S 1.0, which only proposes structures (145 atoms): 1,232 s on 8 vCPUs (Intel Xeon).", "a search for forms and paths with the learned potential PET-MAD-S 1.6, which only proposes structures (145 atoms): 1,557 s on 8 vCPUs (AMD EPYC).", "the choice of the next runs, with any further paths from the learned potential PET-OMat-S 1.0, 5 runs: 1 to 24 s each on 4 vCPUs (AMD EPYC).", "a r²SCAN single point in VASP, to screen a proposed structure, 21 runs (143 to 145 atoms): 1,006 to 2,557 s each on 16 vCPUs (AMD EPYC, Intel Xeon).", "a r²SCAN relaxation in VASP, with the guest's force constants, 3 runs (144 to 145 atoms): 3,849 to 6,304 s each on 32 vCPUs (AMD EPYC).", "a r²SCAN search for a saddle in VASP, with the guest's force constants and a descent to its ends, 2 runs (145 atoms): 5,790 to 22,381 s each on 32 vCPUs (AMD EPYC, Intel Xeon).", "PBEsol single points in VASP, with and without spin, 4 runs (144 to 145 atoms): 2,329 to 3,641 s each on 16 vCPUs (AMD EPYC, Intel Xeon).", "a search for single sites' forms with the learned potential PET-MAD-S 1.6, which only proposes structures, 2 runs (143 atoms): 590 to 651 s each on 4 vCPUs (AMD EPYC).", "a search for single sites' forms with the learned potential PET-OMat-S 1.0, which only proposes structures, 2 runs (143 atoms): 392 to 451 s each on 4 vCPUs (AMD EPYC).", "a r²SCAN relaxation in VASP, 2 runs (143 atoms): 2,136 to 2,304 s each on 32 vCPUs (AMD EPYC).", "a search for the guest's forms at a vacancy with the learned potential PET-OMat-S 1.0, which only proposes structures, 4 runs (144 atoms): 179 to 591 s each on 8 vCPUs (AMD EPYC, Intel Xeon).", "a search for the guest's forms at a vacancy with the learned potential PET-MAD-S 1.6, which only proposes structures, 2 runs (144 atoms): 322 to 463 s each on 8 vCPUs (AMD EPYC)."]}